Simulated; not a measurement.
{"formula": "LaCuZn4", "space_group": "P-6m2", "property": "Bader charges", "method": {"name": "r²SCAN, with Bader's analysis of the density", "program": "our DFT code", "known_error": "In our tests on over 100 crystals, our DFT code's and VASP's mean charges of an element differed by 0.01 e in the median, and by about 0.3 e at most, in perchlorates, where our DFT code's match a calculation with all the electrons."}, "notes": ["A Bader charge is not an oxidation state: in a salt it's usually smaller, and in an alloy it also counts how the atoms share the space.", "Our own script averages the atoms' charges, and gives any maximum of the density on a bond between two like atoms of a non-metal or metalloid to those atoms.", "Electrons between the atoms, as in an electride, count as an atom's unless the density has a maximum there."], "values": {"mean_charges_e": {"La": 1.4, "Cu": -0.4, "Zn": -0.25}, "mean_basin_volumes_Å3": {"La": 22.4, "Cu": 15.4, "Zn": 16.5}}, "structure": {"cell": {"a": 5.333, "c": 4.22}, "sites": [["La", "1a", 0, 0, 0], ["Cu", "1c", "1/3", "2/3", 0], ["Zn", "1e", "2/3", "1/3", 0], ["Zn", "3k", 0.4975, 0.5025, 0.5]], "relaxed_in": "r²SCAN", "starting_structure": "a guess, made by putting other elements into another crystal's structure, and relaxing or resizing it with learned potentials"}, "ground_state": {"method": "r²SCAN", "program": "our DFT code", "energy_above_hull_meV_per_atom": 0, "magnetic_order": "none"}, "run_times": {"this_property": ["Our DFT code, r²SCAN single point with Bader charges (6 atoms, 972 k-points): 32 s on 4 vCPUs (AMD EPYC)."]}}